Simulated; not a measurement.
{"formula": "Y2PtCu", "space_group": "Pmc2_1", "property": "Bader charges", "method": {"name": "r²SCAN, with Bader's analysis of the density", "program": "our DFT code", "known_error": "In our tests on over 100 crystals, our DFT code's and VASP's mean charges of an element differed by 0.01 e in the median, and by about 0.3 e at most, in perchlorates, where our DFT code's match a calculation with all the electrons."}, "notes": ["A Bader charge is not an oxidation state: in a salt it's usually smaller, and in an alloy it also counts how the atoms share the space.", "Our own script averages the atoms' charges, and gives any maximum of the density on a bond between two like atoms of a non-metal or metalloid to those atoms.", "Electrons between the atoms, as in an electride, count as an atom's unless the density has a maximum there.", "The values leave out spin–orbit coupling."], "values": {"mean_charges_e": {"Y": 1.63, "Pt": -2.1, "Cu": -1.16}, "mean_basin_volumes_Å3": {"Y": 16.5, "Pt": 31.1, "Cu": 23.4}}, "structure": {"cell": {"a": 4.436, "b": 5.509, "c": 7.155}, "sites": [["Y", "2a", 0, 0.1175, 0], ["Y", "2b", 0.5, 0.3932, 0.3676], ["Pt", "2a", 0, 0.381, 0.6474], ["Cu", "2b", 0.5, 0.1117, 0.7192]], "relaxed_in": "r²SCAN", "starting_structure": "a guess, made by putting other elements into another crystal's structure, and relaxing or resizing it with learned potentials"}, "ground_state": {"method": "r²SCAN", "program": "our DFT code", "energy_above_hull_meV_per_atom": 0, "magnetic_order": "none"}, "run_times": {"this_property": ["Our DFT code, r²SCAN single point with Bader charges (8 atoms, 480 k-points): 36 s on 4 vCPUs (AMD EPYC)."]}}